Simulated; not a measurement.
{"material": "F-43m AlP(100) on Pnma CuSbS₂(001)", "family": "junctions of semiconductors and insulators", "design": {"substrate": "CuSbS2", "film": "AlP", "fit": 1}, "method": "One abrupt interface between two stoichiometric slabs in vacuum, at 0 K, with the film strained to the substrate. Indices are on the axes of each space group's standard setting. Each crystal was relaxed beforehand in r²SCAN+rVV10 in VASP. The learned potential PET-MAD ranked its faces and endings, and with D3 chose the arrangement, and but for magnetic metals and some other magnets set the film's thinning and inner displacements and each slab's far face, which DFT holds as they are. r²SCAN+rVV10 in our DFT code (PAW, 480 eV, dipole correction) relaxed up to 6 Å on each side of the interface, and the same atoms of each slab alone, for up to three pairs of endings. The values are those of the pair with the highest work of separation less the cost of its two cuts, which is the potential's less what the bare slabs gain in DFT. Band edges are those of the unstrained bulk crystals in HSE06, plus any spin–orbit shift from r²SCAN in VASP, lined up by the atoms' potentials in each slab's middle, and followed to the interface along any field there.", "check_against_measurements": {"summary": "The valence offsets were compared with published measurements on 103 pairs, whatever face was measured, and the conduction offsets on 40, many of them derived from measured gaps. They were 0.91 and 0.93 eV off (root mean square). Half of the valence offsets were within 0.38 eV, but 19 missed by over 1 eV, and the worst by 3.9 eV. Sorted afterwards, those with a face that is said to be made neutral by a partly filled plane, or with a warning of a field, did no better than predicting no change, and those with a gap of over 6 eV were about 1.2 eV off. The work and the dipole are unchecked. About a fifth of the library was added after this comparison: most of its magnets, ordered alloys and semimetals, every crystal of over 24 atoms, and those with Pr, Nd or a noble gas.", "properties": {"valence offset": {"bar": "missed, with a mean error in a change of 0.92 eV, against a bar of 0.35 and 1.76 for predicting no change", "least_change_taken_as_resolved": "0.95 eV"}, "conduction offset": {"bar": "missed, with a mean error in a change of 0.70 eV, against a bar of 0.35 and 1.42 for predicting no change", "least_change_taken_as_resolved": "0.95 eV"}}}, "known_limit": "Our DFT code often warns that a k-mesh, which is shifted off Γ, lacks the crystal's symmetry. For 107 bulk crystals with that warning, the HSE06 gaps were within 0.1 eV of VASP's. Its effect on the slabs is untested.", "warnings": ["Nothing tests how far the two crystals would react in time, or whether this interface could be grown. Other faces, endings or oxygen contents can give very different values."], "caution": "Some of these results are doubtful; see the notes after them.", "substrate": {"formula": "CuSbS2", "space_group": "Pnma", "lattice_lengths_A": [6.042, 3.769, 14.415], "face": "(001)", "cells_in_the_ending": 1, "outer_planes_before_relaxing": "CuS, S at 1.2 Å, Sb at 1.7 Å", "on_the_relaxed_bare_face": "each element's outermost atom lies at a depth of 0.0 Å for S, 0.6 Å for Cu and 1.6 Å for Sb", "hse06_gap_eV": 1.64, "r2scan_rvv10_gap_without_spin_orbit_coupling_eV": 1.0, "spin_orbit_coupling_included": true, "bare_ionisation_energy_eV": 5.86, "bare_electron_affinity_eV": 4.22}, "film": {"formula": "AlP", "space_group": "F-43m", "lattice_lengths_A": [5.464, 5.464, 5.464], "face": "(100)", "cells_in_the_ending": 2, "outer_planes_before_relaxing": "P, Al₂ at 1.4 Å, P₂ at 2.7 Å", "on_the_relaxed_bare_face": "each element's outermost atom lies at a depth of 0.0 Å for P and 1.7 Å for Al", "note": "The lattice lengths are the unstrained crystal's, and the bare levels the strained film's.", "hse06_gap_eV": 2.27, "r2scan_rvv10_gap_without_spin_orbit_coupling_eV": 1.86, "spin_orbit_coupling_included": false, "bare_ionisation_energy_eV": 7.41, "bare_electron_affinity_eV": 5.14}, "fit": "6 cells of AlP(100) on 4 of CuSbS₂(001), with [011] along [010], in 91.1 Å² and 212 atoms; the film is strained by +4.3% and −2.5% in the plane and −0.8% along its normal", "values": {"valence_offset_eV": -0.23, "conduction_offset_eV": 0.39, "work_of_separation_J_per_m2": 1.91, "shortest_distance_across_A": 2.13, "interface_dipole_eV": 1.32, "alignment": "straddling (type I), with the lower conduction edge in CuSbS₂ and the higher valence edge in CuSbS₂"}, "standard_errors": {}, "definitions": {"valence_offset_eV": "The film's valence edge less the substrate's.", "conduction_offset_eV": "The film's conduction edge less the substrate's.", "work_of_separation_J_per_m2": "The energy to part the interface into two relaxed slabs, with the film still strained.", "shortest_distance_across_A": "The shortest distance between an atom of the substrate and one of the film.", "interface_dipole_eV": "How far joining raises the film's levels against the substrate's, from where a common vacuum level puts them."}, "search": ["the learned potential PET-MAD, with D3's dispersion, relaxed 32 placings of 4 pairs of endings, and has a work of separation of 1.79 J/m² for this one", "CuSbS₂ ends, before relaxing and in one cell of its face, in CuS, S at 1.2 Å, Sb at 1.7 Å", "AlP(100) is made neutral by a partly filled outer plane, and ends, before relaxing and in 2 cells of its face, in P, Al₂ at 1.4 Å, P₂ at 2.7 Å"], "other_endings": ["in the same DFT with CuSbS₂ ending in Sb, S at 0.5 Å, CuS at 1.6 Å and AlP ending in Al, P₂ at 1.4 Å, Al₂ at 2.7 Å, which ranks 0.61 J/m² behind: valence offset −0.18 eV, conduction offset +0.44 eV, dipole +1.40 eV and work of separation 0.98 J/m², with a bare ionisation energy of 5.11 eV for CuSbS₂, a bare ionisation energy of 6.69 eV for AlP and Al–S nearest across (its joined cell's furthest atom, of Cu, moved 1.96 Å; less sure, for a rearranged joined cell, a rearranged bare slab and the start of a reaction or of mixing)", "in the same DFT with AlP ending in Al, P₂ at 1.4 Å, Al₂ at 2.7 Å, which ranks 0.77 J/m² behind: valence offset +0.50 eV, conduction offset +1.13 eV, dipole +1.34 eV and work of separation 0.83 J/m², with a bare ionisation energy of 6.69 eV for AlP and P–Cu nearest across (its joined cell's furthest atom, of Cu, moved 2.44 Å; less sure, for a rearranged joined cell, a rearranged bare slab and the start of a reaction or of mixing)"], "bonding": "shortest distance across 2.13 Å (P–S, the film's atom first); contacts within 1.17 times their covalent radii and 0.7 Å of both atoms' shortest: P–S 1.1 per nm² at 2.13 Å, P–Cu 3.3 per nm² at 2.24–2.33 Å, Al–S 6.6 per nm² at 2.25–2.34 Å, P–Sb 1.1 per nm² at 2.54 Å", "structure": {"cell_A": [[-7.538, 0.0, 0.0], [-3.769, -12.085, 0.0], [0.0, 0.0, 60.48]], "symbols": "S Cu S Sb Sb S Cu S S Cu S Sb Sb S Cu S S Cu S Sb Sb S Cu S S Cu S Sb Sb S Cu S S Cu S Sb Sb S Cu S S Cu S Sb Sb S Cu S S Cu S Sb Sb S Cu S S Cu S Sb Sb S Cu S S Cu S Sb Sb S Cu S S Cu S Sb Sb S Cu S S Cu S Sb Sb S Cu S S Cu S Sb Sb S Cu S S Cu S Sb Sb S Cu S S Cu S Sb Sb S Cu S S Cu S Sb Sb S Cu S S Cu S Sb Sb S Cu S P Al Al P P Al Al P P Al Al P P Al Al P P Al Al P P Al Al P P Al Al P P Al Al P P Al Al P P Al Al P P Al Al P P Al Al P P Al Al P P Al Al P P Al Al P P Al Al P P Al Al P P Al Al P P Al Al P P Al Al P P Al Al P", "substrate_atoms": 128, "positions_from_the_learned_potential_A": [[-6.6, -3.7, 6.55], [-6.59, -1.6, 7.22], [-4.71, -0.57, 7.65], [-4.71, -4.23, 8.2], [-6.6, -1.6, 10.18], [-6.6, -5.26, 10.64], [-4.71, -4.54, 11.71], [-4.71, -2.26, 11.79], [-4.71, -5.28, 13.86], [-4.71, -1.52, 13.94], [-6.6, -2.27, 15.03], [-6.6, -4.67, 15.51], [-4.71, -1.37, 17.34], [-4.71, -3.77, 17.83], [-6.6, -4.53, 18.91], [-6.6, -0.76, 19.0], [-6.6, -3.78, 21.07], [-6.6, -1.51, 21.15], [-4.71, -0.75, 22.24], [-4.71, -4.39, 22.72], [-6.6, -1.65, 24.55], [-6.6, -5.29, 25.04], [-4.71, -4.54, 26.12], [-4.71, -2.26, 26.21], [-4.71, -5.28, 28.27], [-4.71, -1.52, 28.36], [-6.59, -2.28, 29.35], [-6.6, -4.64, 29.92], [-4.08, -1.43, 31.36], [-4.45, -3.68, 32.22], [-6.36, -3.82, 33.58], [-6.3, -0.61, 33.11], [-2.83, -3.7, 6.55], [-2.82, -1.6, 7.22], [-0.94, -0.57, 7.65], [-8.48, -4.23, 8.2], [-2.83, -1.6, 10.18], [-2.83, -5.26, 10.64], [-8.48, -4.54, 11.71], [-0.94, -2.26, 11.79], [-8.48, -5.28, 13.86], [-0.94, -1.52, 13.94], [-2.83, -2.27, 15.03], [-2.83, -4.67, 15.51], [-0.94, -1.37, 17.34], [-8.48, -3.77, 17.83], [-2.83, -4.53, 18.91], [-2.83, -0.76, 19.0], [-2.83, -3.78, 21.07], [-2.83, -1.51, 21.15], [-0.94, -0.75, 22.24], [-8.48, -4.39, 22.72], [-2.83, -1.65, 24.55], [-2.83, -5.29, 25.04], [-8.48, -4.54, 26.12], [-0.94, -2.26, 26.21], [-8.48, -5.28, 28.27], [-0.94, -1.52, 28.36], [-2.82, -2.44, 29.26], [-2.84, -4.84, 29.99], [-0.84, -1.27, 31.59], [-8.3, -3.61, 32.28], [-2.62, -3.59, 33.71], [-2.5, -1.46, 34.74], [-6.6, -9.74, 6.55], [-6.59, -7.64, 7.22], [-4.71, -6.61, 7.65], [-4.71, -10.28, 8.2], [-6.6, -7.64, 10.18], [-6.6, -11.3, 10.64], [-4.71, -10.58, 11.71], [-4.71, -8.31, 11.79], [-4.71, -11.33, 13.86], [-4.71, -7.56, 13.94], [-6.6, -8.31, 15.03], [-6.6, -10.71, 15.51], [-4.71, -7.41, 17.34], [-4.71, -9.82, 17.83], [-6.6, -10.57, 18.91], [-6.6, -6.8, 19.0], [-6.6, -9.82, 21.07], [-6.6, -7.55, 21.15], [-4.71, -6.79, 22.24], [-4.71, -10.43, 22.72], [-6.6, -7.69, 24.55], [-6.6, -11.33, 25.04], [-4.71, -10.58, 26.12], [-4.71, -8.31, 26.21], [-4.71, -11.33, 28.27], [-4.71, -7.56, 28.36], [-6.62, -8.29, 29.45], [-6.55, -10.79, 29.89], [-5.46, -7.93, 33.29], [-4.79, -10.21, 32.12], [-5.8, -11.63, 33.6], [-6.31, -5.67, 34.85], [-10.37, -9.74, 6.55], [-2.82, -7.64, 7.22], [-8.48, -6.61, 7.65], [-8.48, -10.28, 8.2], [-2.83, -7.64, 10.18], [-10.36, -11.3, 10.64], [-8.48, -10.58, 11.71], [-8.48, -8.31, 11.79], [-8.48, -11.33, 13.86], [-8.48, -7.56, 13.94], [-2.83, -8.31, 15.03], [-10.36, -10.71, 15.51], [-8.48, -7.41, 17.34], [-8.48, -9.82, 17.83], [-10.36, -10.57, 18.91], [-2.83, -6.8, 19.0], [-10.36, -9.82, 21.07], [-2.83, -7.55, 21.15], [-8.48, -6.79, 22.24], [-8.48, -10.43, 22.72], [-2.83, -7.69, 24.55], [-10.36, -11.33, 25.04], [-8.48, -10.58, 26.12], [-8.48, -8.31, 26.21], [-8.48, -11.33, 28.27], [-8.48, -7.56, 28.36], [-2.86, -8.27, 29.41], [-10.3, -10.63, 29.98], [-7.84, -7.63, 31.65], [-8.47, -9.96, 31.93], [-10.32, -10.48, 33.22], [-10.11, -9.24, 35.02], [-4.45, -11.56, 53.93], [-4.41, -2.03, 52.25], [-0.65, -0.94, 52.26], [-2.53, -1.5, 50.96], [-6.3, -1.49, 50.97], [-6.34, -11.56, 49.65], [-10.03, -11.56, 49.64], [-4.42, -11.57, 48.27], [-8.18, -3.51, 48.22], [-4.41, -9.56, 46.95], [-0.64, -1.5, 46.95], [-2.53, -1.5, 45.54], [-6.3, -1.5, 45.54], [-6.3, -3.51, 44.24], [-10.07, -11.57, 44.24], [-4.41, -11.57, 42.83], [-8.18, -3.51, 42.83], [-4.41, -9.56, 41.53], [-0.64, -1.5, 41.53], [-2.53, -1.51, 40.13], [-6.29, -1.52, 40.13], [-6.3, -11.58, 38.83], [-10.05, -11.59, 38.84], [-4.4, -11.61, 37.45], [-8.19, -3.55, 37.4], [-4.37, -1.49, 36.12], [-0.65, -1.53, 36.15], [-6.29, -1.93, 34.77], [-4.45, -3.5, 53.93], [-8.18, -6.06, 52.25], [-4.41, -4.97, 52.26], [-6.29, -5.52, 50.96], [-2.53, -5.52, 50.97], [-6.34, -3.51, 49.65], [-2.49, -3.51, 49.64], [-4.42, -3.51, 48.27], [-4.41, -7.54, 48.22], [-4.41, -1.5, 46.95], [-4.41, -5.53, 46.95], [-6.3, -5.53, 45.54], [-2.53, -5.53, 45.54], [-2.53, -7.54, 44.24], [-2.53, -3.51, 44.24], [-4.41, -3.51, 42.83], [-4.41, -7.54, 42.83], [-4.41, -1.5, 41.53], [-4.41, -5.53, 41.53], [-6.3, -5.49, 40.14], [-2.53, -5.52, 40.14], [-6.29, -3.51, 38.79], [-2.53, -3.52, 38.81], [-4.4, -3.52, 37.37], [-4.44, -7.5, 37.48], [-8.31, -5.57, 36.03], [-4.31, -5.56, 36.03], [-2.54, -5.66, 34.55], [-8.22, -7.53, 53.93], [-4.41, -10.09, 52.25], [-8.18, -9.0, 52.26], [-10.06, -9.55, 50.96], [-6.3, -9.55, 50.97], [-2.57, -7.53, 49.65], [-6.26, -7.54, 49.64], [-8.19, -7.54, 48.27], [-8.18, -11.57, 48.22], [-8.18, -5.53, 46.95], [-8.18, -9.56, 46.95], [-10.07, -9.56, 45.54], [-6.3, -9.56, 45.54], [-6.3, -11.57, 44.24], [-6.3, -7.54, 44.24], [-8.18, -7.54, 42.83], [-8.18, -11.57, 42.83], [-8.18, -5.53, 41.53], [-8.18, -9.56, 41.53], [-10.07, -9.56, 40.13], [-6.3, -9.56, 40.13], [-2.54, -7.53, 38.84], [-6.31, -7.5, 38.86], [-8.18, -7.49, 37.48], [-8.18, -11.56, 37.41], [-4.43, -9.54, 36.26], [-8.22, -9.48, 36.19], [-6.31, -9.74, 34.85]], "relaxed_positions_A": [[-6.6, -3.7, 6.55], [-6.59, -1.6, 7.22], [-4.71, -0.57, 7.65], [-4.71, -4.23, 8.2], [-6.6, -1.6, 10.18], [-6.6, -5.26, 10.64], [-4.71, -4.54, 11.71], [-4.71, -2.26, 11.79], [-4.71, -5.28, 13.86], [-4.71, -1.52, 13.94], [-6.6, -2.27, 15.03], [-6.6, -4.67, 15.51], [-4.71, -1.37, 17.34], [-4.71, -3.77, 17.83], [-6.6, -4.53, 18.91], [-6.6, -0.76, 19.0], [-6.6, -3.78, 21.07], [-6.6, -1.51, 21.15], [-4.71, -0.75, 22.24], [-4.71, -4.39, 22.72], [-6.6, -1.65, 24.55], [-6.6, -5.29, 25.04], [-4.71, -4.54, 26.12], [-4.71, -2.26, 26.21], [-4.71, -5.28, 28.27], [-4.71, -1.52, 28.36], [-6.58, -2.27, 29.39], [-6.62, -4.69, 29.95], [-3.75, -1.55, 31.61], [-4.55, -3.78, 32.17], [-6.29, -3.82, 33.7], [-6.12, -0.55, 33.18], [-2.83, -3.7, 6.55], [-2.82, -1.6, 7.22], [-0.94, -0.57, 7.65], [-8.48, -4.23, 8.2], [-2.83, -1.6, 10.18], [-2.83, -5.26, 10.64], [-8.48, -4.54, 11.71], [-0.94, -2.26, 11.79], [-8.48, -5.28, 13.86], [-0.94, -1.52, 13.94], [-2.83, -2.27, 15.03], [-2.83, -4.67, 15.51], [-0.94, -1.37, 17.34], [-8.48, -3.77, 17.83], [-2.83, -4.53, 18.91], [-2.83, -0.76, 19.0], [-2.83, -3.78, 21.07], [-2.83, -1.51, 21.15], [-0.94, -0.75, 22.24], [-8.48, -4.39, 22.72], [-2.83, -1.65, 24.55], [-2.83, -5.29, 25.04], [-8.48, -4.54, 26.12], [-0.94, -2.26, 26.21], [-8.48, -5.28, 28.27], [-0.94, -1.52, 28.36], [-2.83, -2.43, 29.33], [-2.85, -4.86, 29.97], [-0.42, -1.35, 31.53], [-8.17, -3.62, 32.32], [-2.67, -3.41, 33.49], [-2.43, -1.39, 34.76], [-6.6, -9.74, 6.55], [-6.59, -7.64, 7.22], [-4.71, -6.61, 7.65], [-4.71, -10.28, 8.2], [-6.6, -7.64, 10.18], [-6.6, -11.3, 10.64], [-4.71, -10.58, 11.71], [-4.71, -8.31, 11.79], [-4.71, -11.33, 13.86], [-4.71, -7.56, 13.94], [-6.6, -8.31, 15.03], [-6.6, -10.71, 15.51], [-4.71, -7.41, 17.34], [-4.71, -9.82, 17.83], [-6.6, -10.57, 18.91], [-6.6, -6.8, 19.0], [-6.6, -9.82, 21.07], [-6.6, -7.55, 21.15], [-4.71, -6.79, 22.24], [-4.71, -10.43, 22.72], [-6.6, -7.69, 24.55], [-6.6, -11.33, 25.04], [-4.71, -10.58, 26.12], [-4.71, -8.31, 26.21], [-4.71, -11.33, 28.27], [-4.71, -7.56, 28.36], [-6.6, -8.33, 29.45], [-6.57, -10.84, 29.94], [-5.39, -7.87, 33.26], [-4.79, -10.18, 32.12], [-5.74, -11.48, 33.75], [-6.27, -5.69, 34.91], [-10.37, -9.74, 6.55], [-2.82, -7.64, 7.22], [-8.48, -6.61, 7.65], [-8.48, -10.28, 8.2], [-2.83, -7.64, 10.18], [-10.36, -11.3, 10.64], [-8.48, -10.58, 11.71], [-8.48, -8.31, 11.79], [-8.48, -11.33, 13.86], [-8.48, -7.56, 13.94], [-2.83, -8.31, 15.03], [-10.36, -10.71, 15.51], [-8.48, -7.41, 17.34], [-8.48, -9.82, 17.83], [-10.36, -10.57, 18.91], [-2.83, -6.8, 19.0], [-10.36, -9.82, 21.07], [-2.83, -7.55, 21.15], [-8.48, -6.79, 22.24], [-8.48, -10.43, 22.72], [-2.83, -7.69, 24.55], [-10.36, -11.33, 25.04], [-8.48, -10.58, 26.12], [-8.48, -8.31, 26.21], [-8.48, -11.33, 28.27], [-8.48, -7.56, 28.36], [-2.86, -8.24, 29.43], [-10.31, -10.6, 29.98], [-7.79, -7.59, 31.63], [-8.44, -9.91, 31.92], [-10.29, -10.42, 33.22], [-10.07, -9.17, 35.02], [-4.4, -11.47, 53.99], [-4.37, -1.95, 52.32], [-0.6, -0.86, 52.33], [-2.48, -1.41, 51.03], [-6.26, -1.41, 51.03], [-6.29, -11.48, 49.71], [-9.99, -11.48, 49.71], [-4.37, -11.48, 48.34], [-8.14, -3.43, 48.29], [-4.37, -9.47, 47.02], [-0.6, -1.41, 47.02], [-2.48, -1.41, 45.61], [-6.25, -1.41, 45.61], [-6.25, -3.43, 44.31], [-10.02, -11.49, 44.31], [-4.37, -11.49, 42.9], [-8.14, -3.43, 42.9], [-4.37, -9.47, 41.6], [-0.6, -1.41, 41.6], [-2.49, -1.42, 40.18], [-6.25, -1.43, 40.19], [-6.25, -11.49, 38.88], [-10.0, -11.51, 38.88], [-4.35, -11.53, 37.48], [-8.14, -3.47, 37.45], [-4.31, -1.42, 36.16], [-0.6, -1.46, 36.19], [-6.22, -1.89, 34.83], [-4.4, -3.42, 53.99], [-8.14, -5.98, 52.32], [-4.37, -4.89, 52.33], [-6.25, -5.44, 51.03], [-2.49, -5.43, 51.03], [-6.29, -3.42, 49.71], [-2.45, -3.42, 49.71], [-4.37, -3.43, 48.34], [-4.37, -7.46, 48.29], [-4.37, -1.41, 47.02], [-4.37, -5.44, 47.02], [-6.25, -5.44, 45.61], [-2.48, -5.44, 45.61], [-2.48, -7.46, 44.31], [-2.48, -3.43, 44.31], [-4.37, -3.43, 42.9], [-4.37, -7.46, 42.9], [-4.37, -1.41, 41.6], [-4.37, -5.44, 41.6], [-6.25, -5.42, 40.2], [-2.48, -5.43, 40.21], [-6.24, -3.43, 38.85], [-2.48, -3.44, 38.87], [-4.35, -3.45, 37.43], [-4.38, -7.41, 37.54], [-8.28, -5.47, 36.07], [-4.27, -5.47, 36.08], [-2.51, -5.47, 34.56], [-8.17, -7.45, 53.99], [-4.37, -10.01, 52.32], [-8.14, -8.92, 52.33], [-10.02, -9.47, 51.03], [-6.26, -9.46, 51.03], [-2.52, -7.45, 49.71], [-6.22, -7.45, 49.71], [-8.14, -7.46, 48.34], [-8.14, -11.48, 48.29], [-8.14, -5.44, 47.02], [-8.14, -9.47, 47.02], [-10.02, -9.47, 45.61], [-6.25, -9.47, 45.61], [-6.25, -11.49, 44.31], [-6.25, -7.46, 44.31], [-8.14, -7.46, 42.9], [-8.14, -11.49, 42.9], [-8.14, -5.44, 41.6], [-8.14, -9.47, 41.6], [-10.02, -9.49, 40.19], [-6.25, -9.47, 40.18], [-2.5, -7.45, 38.92], [-6.27, -7.42, 38.9], [-8.17, -7.4, 37.52], [-8.12, -11.48, 37.44], [-4.37, -9.44, 36.31], [-8.19, -9.38, 36.23], [-6.25, -9.59, 34.92]], "largest_force_eV_per_A": 0.037}, "notes_on_the_results": {"warnings": ["The slab of AlP carries a field, by which its levels are put 0.20 eV higher at the interface than in its middle. The values are less sure for that.", "Alone, the slab of AlP has states deep in its gap, as a face that isn't fully reconstructed does. Its bare levels, the dipole and the work may therefore be far from a real surface's, and so may the line-up where the crystals hardly bond.", "The joined cell has rearranged, moving an atom of S in CuSbS₂ by 2.9 Å, and another search could end elsewhere.", "The crystals have begun to react or mix, and the values include that. These atoms have lost at least half of their shortest bonds to their own crystal, and are bonded to the other: 1 S of CuSbS₂ (from Sb to Al)."]}, "run_times": ["structure search with the learned potential PET-MAD and D3 (212 atoms): 335 s on 16 vCPUs (Intel Xeon).", "r²SCAN+rVV10 potentials and edges of a bulk crystal in our DFT code, 2 runs (2 to 16 atoms): 7 to 12 s each on 16 vCPUs (AMD EPYC).", "HSE06 band edges of a bulk crystal in our DFT code, 2 runs (2 to 16 atoms): 4 to 11 s each on 16 vCPUs (AMD EPYC).", "r²SCAN+rVV10 relaxation of a slab in our DFT code, 7 runs (84 to 212 atoms): 44 to 1,903 s each on 16 vCPUs (AMD EPYC).", "r²SCAN+rVV10 single point of a slab in our DFT code, 7 runs (84 to 212 atoms): 32 to 607 s each on 16 vCPUs (AMD EPYC, Intel Xeon)."]}